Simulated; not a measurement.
{"material": "Pm-3m LaCd(110) on I4mm Pb₂ZrTiO₆(110) [perovskite (100)]", "family": "metals on semiconductors and insulators", "design": {"substrate": "Pb2ZrTiO6", "film": "LaCd", "fit": 1}, "method": "One abrupt interface between two stoichiometric slabs in vacuum, at 0 K, with the film strained to the substrate. Indices are on the axes of each space group's standard setting. Each crystal was relaxed beforehand in r²SCAN+rVV10 in VASP. The learned potential PET-MAD ranked its faces and endings, and with D3 chose the arrangement, and but for magnetic metals and some other magnets set the film's thinning and inner displacements and each slab's far face, which DFT holds as they are. r²SCAN+rVV10 in our DFT code (PAW, 480 eV, dipole correction) relaxed up to 6 Å on each side of the interface, and the same atoms of each slab alone, for up to three pairs of endings. The values are those of the pair with the highest work of separation less the cost of its two cuts, which is the potential's less what the bare slabs gain in DFT. Band edges are those of the unstrained bulk crystals in HSE06, plus any spin–orbit shift, lined up by the atoms' potentials in each slab's middle, and followed to the interface along any field there. The spin–orbit shifts of Pb₂ZrTiO₆ are HSE06's own, on that build. They're how far the whole zone's edges move, against the mean potential, when the coupling is turned on.", "check_against_measurements": {"summary": "The barriers were compared with published measurements on 249 pairs, whatever face was measured and with a pair's two barriers related by its measured gap, and were 0.45 eV off for electrons and 0.53 for holes (root mean square), with the largest misses on wide gaps. Their differences between two substrates under one metal beat predicting none, though for electrons only narrowly without the gaps of over 5 eV, but those between two metals on one substrate didn't: they were 0.44 eV off against 0.38, though 70% of those measured at 0.2 eV or more had the right sign. The works were compared with those of 62 pairs, mostly from liquid drops on ceramics or glass and then raised by 28% (the median by which the solid metals' calculated surface energies exceed their liquids' measured surface tensions), and were 0.76 J/m² too high on average, most of all on nitrides, SiC and diamond, and their differences were worse than predicting none (1.04 against 0.54 J/m²). The dipole is unchecked. Where two metals' barriers were calculated to differ by 0.65 eV or more, the measured difference was typically a third of that, so a ranking of metals is the calculation's, and may not hold in real contacts. The 25 electron barriers that were calculated at 0.6 eV or less, with 1.5 eV or more for holes, were 0.5 eV too low on average. About a fifth of the library was added after this comparison: most of its magnets, ordered alloys and semimetals, every crystal of over 24 atoms, and those with Pr, Nd or a noble gas. Eleven electron barriers with those metals, seven of them Cr's, were then 0.77 eV off, or 0.43 without Cr on BN, which was 2.2 eV too low. Three more were stopped unfinished.", "properties": {"electron barrier": {"bar": "missed, with an error in a change of substrate of 0.63 eV, against a bar of 0.40 and 1.31 for predicting no change", "least_change_taken_as_resolved": "0.65 eV"}, "hole barrier": {"bar": "missed, with an error in a change of substrate of 0.80 eV, against a bar of 0.40 and 1.71 for predicting no change", "least_change_taken_as_resolved": "0.8 eV"}}, "failed": {"a barrier's change between two metals on one substrate": "an error of 0.44 eV, against a bar of 0.40 and 0.38 for predicting no change", "work of separation": "an error in a change of 1.04 J/m², against a bar of 0.45 and 0.54 for predicting no change"}}, "known_limit": "Against measurements of liquid metals on crystals with a gap, this method's works of separation did worse than predicting no change. They are those of ideal, clean faces, and can be many times the measured ones, above all on diamond, SiC and nitrides. Our DFT code often warns that a k-mesh, which is shifted off Γ, lacks the crystal's symmetry. For 107 bulk crystals with that warning, the HSE06 gaps were within 0.1 eV of VASP's. Its effect on the slabs is untested.", "warnings": ["Pb₂ZrTiO₆ is a small ordered cell, which stands for a crystal whose mixed atoms are usually disordered. Its gap and band edges may differ from a random one's by a few tenths of an eV.", "Nothing tests how far the two crystals would react in time, or whether this interface could be grown. Other faces, endings or oxygen contents can give very different values."], "caution": "Some of these results are doubtful; see the notes after them.", "substrate": {"formula": "Pb2ZrTiO6", "space_group": "I4mm", "lattice_lengths_A": [5.683, 5.683, 8.287], "face": "(110)", "cells_in_the_ending": 1, "outer_planes_before_relaxing": "ZrTiO₄, Pb₂O₂ at 2.0 Å", "on_the_relaxed_bare_face": "each element's outermost atom lies at a depth of 0.0 Å for O, 0.2 Å for Zr, 0.3 Å for Ti and 1.6 Å for Pb", "hse06_gap_eV": 3.11, "r2scan_rvv10_gap_without_spin_orbit_coupling_eV": 2.58, "spin_orbit_coupling_included": true, "bare_ionisation_energy_eV": 6.0, "bare_electron_affinity_eV": 2.89}, "film": {"formula": "LaCd", "space_group": "Pm-3m", "lattice_lengths_A": [3.905, 3.905, 3.905], "face": "(110)", "cells_in_the_ending": 1, "outer_planes_before_relaxing": "LaCd, LaCd at 2.8 Å", "on_the_relaxed_bare_face": "each element's outermost atom lies at a depth of 0.0 Å for Cd and 0.1 Å for La", "note": "The lattice lengths are the unstrained crystal's, and the bare levels the strained film's.", "bare_work_function_eV": 3.31}, "fit": "3 cells of LaCd(110) on 2 of Pb₂ZrTiO₆(110), with [1-10] along [1-11], in 66.6 Å² and 130 atoms; the film is strained by +4.9% and −1.9% in the plane and −0.6% along its normal", "values": {"electron_barrier_eV": null, "hole_barrier_eV": null, "work_of_separation_J_per_m2": 1.98, "shortest_distance_across_A": 2.47, "interface_dipole_eV": null}, "standard_errors": {"electron_barrier_eV": null, "hole_barrier_eV": null, "interface_dipole_eV": null}, "definitions": {"electron_barrier_eV": "The substrate's conduction edge less the Fermi level.", "hole_barrier_eV": "The Fermi level less the substrate's valence edge.", "work_of_separation_J_per_m2": "The energy to part the interface into two relaxed slabs, with the film still strained.", "shortest_distance_across_A": "The shortest distance between an atom of the substrate and one of the film.", "interface_dipole_eV": "How far joining raises the film's levels against the substrate's, from where a common vacuum level puts them.", "standard_errors": "Rough allowances for tied endings, a field in a slab, charge in r²SCAN's bands or a semimetal's gap on the k-mesh. They aren't statistical, and leave out the method's own error."}, "search": ["the learned potential PET-MAD, with D3's dispersion, relaxed 32 placings of 2 pairs of endings, and has a work of separation of 2.14 J/m² for this one", "Pb₂ZrTiO₆ ends, before relaxing and in one cell of its face, in ZrTiO₄, Pb₂O₂ at 2.0 Å", "LaCd ends, before relaxing and in one cell of its face, in LaCd, LaCd at 2.8 Å", "Pb₂ZrTiO₆'s indices are on its ordered cell's axes, and its (110) is the (100) face of its parent perovskite"], "other_endings": [], "bonding": "shortest distance across 2.47 Å (La–O, the film's atom first); contacts within 1.17 times their covalent radii and 0.7 Å of both atoms' shortest: La–O 18.0 per nm² at 2.47–2.63 Å, Cd–Zr 3.0 per nm² at 3.05–3.60 Å, Cd–Ti 1.5 per nm² at 3.30 Å", "structure": {"cell_A": [[5.772, 0.0, 0.0], [-0.354, 11.539, 0.0], [0.0, 0.0, 44.8]], "symbols": "O Pb Pb O Zr Ti O O O O O Pb Pb O Zr Ti O O O O O Pb Pb O Zr Ti O O O O O Pb Pb O Zr Ti O O O O O Pb Pb O Zr Ti O O O O O Pb Pb O Zr Ti O O O O O Pb Pb O Zr Ti O O O O O Pb Pb O Zr Ti O O O O O Pb Pb O Zr Ti O O O O O Pb Pb O Zr Ti O O O O La Cd La Cd La Cd La Cd La Cd La Cd La Cd La Cd La Cd La Cd La Cd La Cd La Cd La Cd La Cd", "substrate_atoms": 100, "positions_from_the_learned_potential_A": [[4.8, 1.56, 6.64], [4.09, 3.87, 6.74], [1.29, 1.43, 6.66], [1.72, 3.7, 6.77], [4.5, 1.13, 8.63], [1.47, 4.09, 8.59], [3.43, 2.86, 8.69], [-0.03, 5.16, 8.53], [2.82, 5.53, 8.55], [0.63, 2.26, 8.73], [1.74, 3.92, 10.6], [1.43, 1.33, 10.75], [4.18, 4.1, 10.69], [4.72, 1.11, 10.72], [1.51, 4.14, 12.68], [4.49, 1.24, 12.68], [0.11, 5.5, 12.68], [3.18, 2.52, 12.68], [0.28, 2.45, 12.68], [3.16, 5.42, 12.68], [4.69, 1.05, 14.63], [4.25, 4.28, 14.69], [1.45, 1.39, 14.69], [1.72, 3.93, 14.74], [4.48, 1.25, 16.7], [1.52, 4.12, 16.7], [3.08, 2.61, 16.7], [0.2, 5.4, 16.7], [3.07, 5.33, 16.7], [0.36, 2.53, 16.7], [1.72, 3.93, 18.65], [1.45, 1.39, 18.7], [4.25, 4.28, 18.7], [4.69, 1.05, 18.76], [1.53, 4.1, 20.71], [4.49, 1.25, 20.72], [0.11, 5.5, 20.84], [3.22, 2.61, 20.79], [0.3, 2.44, 20.76], [3.13, 5.47, 20.77], [4.68, 1.12, 22.7], [4.21, 4.15, 22.62], [1.39, 1.27, 22.63], [1.75, 4.03, 22.83], [4.54, 1.05, 24.77], [1.6, 4.03, 24.81], [3.07, 2.62, 24.91], [0.17, 5.53, 24.97], [2.97, 5.52, 25.04], [0.27, 2.61, 24.93], [4.63, 7.33, 6.64], [3.92, 9.64, 6.74], [1.12, 7.2, 6.66], [1.54, 9.47, 6.77], [4.32, 6.9, 8.63], [1.29, 9.86, 8.59], [3.26, 8.63, 8.69], [-0.2, 10.93, 8.53], [2.64, 11.3, 8.55], [0.45, 8.03, 8.73], [1.57, 9.69, 10.6], [1.26, 7.1, 10.75], [4.01, 9.87, 10.69], [4.54, 6.88, 10.72], [1.33, 9.91, 12.68], [4.32, 7.01, 12.68], [-0.07, 11.27, 12.68], [3.0, 8.28, 12.68], [0.1, 8.22, 12.68], [2.98, 11.19, 12.68], [4.51, 6.82, 14.63], [4.07, 10.05, 14.69], [1.27, 7.16, 14.69], [1.54, 9.7, 14.74], [4.31, 7.02, 16.7], [1.34, 9.89, 16.7], [2.9, 8.38, 16.7], [0.03, 11.17, 16.7], [2.9, 11.1, 16.7], [0.18, 8.3, 16.7], [1.54, 9.7, 18.65], [1.27, 7.16, 18.7], [4.07, 10.05, 18.7], [4.51, 6.82, 18.76], [1.36, 9.85, 20.68], [4.3, 7.01, 20.7], [-0.09, 11.22, 20.86], [3.05, 8.37, 20.75], [0.12, 8.2, 20.75], [2.94, 11.23, 20.79], [4.49, 6.92, 22.73], [4.16, 10.02, 22.5], [1.2, 6.9, 22.59], [1.52, 9.7, 22.78], [4.34, 7.11, 24.73], [1.4, 9.79, 24.59], [2.79, 8.41, 24.99], [0.03, 11.22, 24.8], [2.7, 11.2, 24.92], [0.14, 8.41, 25.05], [1.36, 11.22, 38.16], [4.55, 1.6, 38.13], [4.24, 11.22, 35.45], [1.65, 1.61, 35.53], [1.36, 11.22, 32.76], [4.54, 1.6, 32.76], [4.25, 10.96, 30.17], [1.7, 1.4, 29.92], [1.66, 1.01, 26.51], [4.57, 1.34, 27.89], [1.6, 3.53, 38.16], [4.43, 5.45, 38.13], [4.48, 3.53, 35.45], [1.53, 5.45, 35.53], [1.6, 3.53, 32.76], [4.42, 5.45, 32.76], [4.46, 3.57, 30.17], [1.41, 5.74, 30.03], [4.5, 4.11, 26.39], [1.63, 3.8, 28.13], [1.48, 7.37, 38.16], [4.31, 9.3, 38.13], [4.36, 7.37, 35.45], [1.41, 9.3, 35.53], [1.48, 7.37, 32.76], [4.31, 9.3, 32.76], [4.31, 7.33, 29.8], [1.39, 9.21, 29.72], [1.49, 6.97, 26.59], [4.25, 9.53, 27.31]], "relaxed_positions_A": [[4.8, 1.56, 6.64], [4.09, 3.87, 6.74], [1.29, 1.43, 6.66], [1.72, 3.7, 6.77], [4.5, 1.13, 8.63], [1.47, 4.09, 8.59], [3.43, 2.86, 8.69], [-0.03, 5.16, 8.53], [2.82, 5.53, 8.55], [0.63, 2.26, 8.73], [1.74, 3.92, 10.6], [1.43, 1.33, 10.75], [4.18, 4.1, 10.69], [4.72, 1.11, 10.72], [1.51, 4.14, 12.68], [4.49, 1.24, 12.68], [0.11, 5.5, 12.68], [3.18, 2.52, 12.68], [0.28, 2.45, 12.68], [3.16, 5.42, 12.68], [4.69, 1.05, 14.63], [4.25, 4.28, 14.69], [1.45, 1.39, 14.69], [1.72, 3.93, 14.74], [4.48, 1.25, 16.7], [1.52, 4.12, 16.7], [3.08, 2.61, 16.7], [0.2, 5.4, 16.7], [3.07, 5.33, 16.7], [0.36, 2.53, 16.7], [1.72, 3.93, 18.65], [1.45, 1.39, 18.7], [4.25, 4.28, 18.7], [4.69, 1.05, 18.76], [1.53, 4.11, 20.72], [4.5, 1.25, 20.73], [0.11, 5.49, 20.83], [3.24, 2.62, 20.79], [0.33, 2.43, 20.75], [3.15, 5.44, 20.76], [4.7, 1.12, 22.71], [4.2, 4.17, 22.57], [1.4, 1.33, 22.67], [1.77, 4.03, 22.84], [4.54, 1.08, 24.81], [1.59, 4.06, 24.85], [3.07, 2.64, 24.92], [0.17, 5.53, 25.0], [2.96, 5.53, 25.1], [0.28, 2.63, 24.92], [4.63, 7.33, 6.64], [3.92, 9.64, 6.74], [1.12, 7.2, 6.66], [1.54, 9.47, 6.77], [4.32, 6.9, 8.63], [1.29, 9.86, 8.59], [3.26, 8.63, 8.69], [-0.2, 10.93, 8.53], [2.64, 11.3, 8.55], [0.45, 8.03, 8.73], [1.57, 9.69, 10.6], [1.26, 7.1, 10.75], [4.01, 9.87, 10.69], [4.54, 6.88, 10.72], [1.33, 9.91, 12.68], [4.32, 7.01, 12.68], [-0.07, 11.27, 12.68], [3.0, 8.28, 12.68], [0.1, 8.22, 12.68], [2.98, 11.19, 12.68], [4.51, 6.82, 14.63], [4.07, 10.05, 14.69], [1.27, 7.16, 14.69], [1.54, 9.7, 14.74], [4.31, 7.02, 16.7], [1.34, 9.89, 16.7], [2.9, 8.38, 16.7], [0.03, 11.17, 16.7], [2.9, 11.1, 16.7], [0.18, 8.3, 16.7], [1.54, 9.7, 18.65], [1.27, 7.16, 18.7], [4.07, 10.05, 18.7], [4.51, 6.82, 18.76], [1.36, 9.87, 20.7], [4.31, 7.02, 20.71], [-0.1, 11.22, 20.84], [3.03, 8.35, 20.73], [0.13, 8.19, 20.74], [2.94, 11.23, 20.78], [4.51, 6.88, 22.75], [4.16, 10.12, 22.6], [1.18, 6.95, 22.59], [1.53, 9.66, 22.78], [4.31, 7.12, 24.77], [1.38, 9.81, 24.61], [2.78, 8.4, 25.06], [0.04, 11.22, 24.72], [2.71, 11.2, 24.8], [0.13, 8.38, 25.04], [1.39, 11.13, 38.25], [4.57, 1.51, 38.22], [4.27, 11.13, 35.54], [1.67, 1.51, 35.62], [1.38, 11.13, 32.84], [4.56, 1.51, 32.84], [4.27, 10.9, 30.3], [1.69, 1.35, 29.88], [1.67, 1.01, 26.44], [4.57, 1.16, 27.86], [1.62, 3.43, 38.25], [4.45, 5.36, 38.22], [4.5, 3.43, 35.54], [1.55, 5.36, 35.62], [1.62, 3.44, 32.84], [4.45, 5.36, 32.84], [4.47, 3.4, 30.16], [1.4, 5.64, 30.11], [4.5, 4.1, 26.4], [1.62, 3.79, 28.14], [1.51, 7.28, 38.25], [4.33, 9.2, 38.22], [4.39, 7.28, 35.54], [1.44, 9.21, 35.62], [1.5, 7.28, 32.84], [4.33, 9.2, 32.84], [4.31, 7.22, 29.9], [1.41, 9.24, 29.51], [1.45, 7.02, 26.65], [4.31, 9.52, 27.45]], "largest_force_eV_per_A": 0.035}, "notes_on_the_results": {"warnings": ["The Fermi level has reached r²SCAN's own conduction band, whose carriers hold it back, so the barriers are less sure. The edges are read just behind the relaxed atoms.", "The joined cell has rearranged, moving an atom of Cd in LaCd by 3.4 Å, and another search could end elsewhere.", "The crystals have begun to react or mix, and the values include that. These atoms have lost at least half of their shortest bonds to their own crystal, and are bonded to the other: 1 La of LaCd (from Cd to O).", "The comparison with measurements had no search of the whole zone, and took every spin–orbit shift from r²SCAN, so it doesn't test how the edges of Pb₂ZrTiO₆ are found here."], "why_null": "Values of electron_barrier_eV, hole_barrier_eV and interface_dipole_eV that aren't known to be sound are left out."}, "run_times": ["structure search with the learned potential PET-MAD and D3 (130 atoms): 422 s on 16 vCPUs (Intel Xeon).", "r²SCAN+rVV10 potentials and edges of a bulk crystal in our DFT code (10 atoms): 7 s on 16 vCPUs (AMD EPYC).", "HSE06 band edges of a bulk crystal in our DFT code (10 atoms): 39 s on 16 vCPUs (Intel Xeon).", "r²SCAN+rVV10 relaxation of a slab in our DFT code, 2 runs (100 to 130 atoms): 229 to 1,336 s each on 16 vCPUs (Intel Xeon).", "r²SCAN+rVV10 single point of a slab in our DFT code (130 atoms): 438 s on 60 vCPUs (AMD EPYC).", "r²SCAN+rVV10 single point of a slab in our DFT code (100 atoms): 198 s on 16 vCPUs (Intel Xeon).", "r²SCAN+rVV10 relaxation of a slab in our DFT code (30 atoms): 249 s on 16 vCPUs (Intel Xeon).", "r²SCAN+rVV10 single point of a slab in our DFT code (30 atoms): 244 s on 16 vCPUs (Intel Xeon).", "HSE06 band edges of Pb₂ZrTiO₆, at listed points and over the zone, in our DFT code (10 atoms): 21 s on 16 vCPUs (AMD EPYC).", "HSE06 band edges of Pb₂ZrTiO₆ over the zone, without and with spin–orbit coupling, each started from r²SCAN, in our DFT code (10 atoms): 351 s on 16 vCPUs (Intel Xeon)."]}